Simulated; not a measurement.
{"material": "Imma Zn₂SnO₄(101) [spinel (111)] on Fm-3m HfO₂(111)", "family": "junctions of semiconductors and insulators", "design": {"substrate": "HfO2 Fm-3m", "film": "Zn2SnO4", "fit": 1}, "method": "One abrupt interface between two stoichiometric slabs in vacuum, at 0 K, with the film strained to the substrate. Indices are on the axes of each space group's standard setting. Each crystal was relaxed beforehand in r²SCAN+rVV10 in VASP. The learned potential PET-MAD ranked its faces and endings, and with D3 chose the arrangement, and but for magnetic metals and some other magnets set the film's thinning and inner displacements and each slab's far face, which DFT holds as they are. r²SCAN+rVV10 in our DFT code (PAW, 480 eV, dipole correction) relaxed up to 6 Å on each side of the interface, and the same atoms of each slab alone, for up to three pairs of endings. The values are those of the pair with the highest work of separation less the cost of its two cuts, which is the potential's less what the bare slabs gain in DFT. That pair's bare film is then compared, by its shape, with a table, made once beforehand, of the substrates that this library's calculations relaxed for the same cut of its face. Here the most like of them lies clearly above the lowest in a cell that tiles this one, of those with no more paired anions. So the film is also started from that lowest slab, strained to fit, and relaxed and run in the same way as the search's. It ends 0.14 J/m² lower, so the work of separation, the film's bare levels and the dipole are that film's. The field that carries the film's band edges to the interface in the joined cell is still fitted with the search's own film. Band edges are those of the unstrained bulk crystals in HSE06, plus any spin–orbit shift, lined up by the atoms' potentials in each slab's middle, and followed to the interface along any field there. The spin–orbit shifts of HfO₂ and Zn₂SnO₄ are from r²SCAN in VASP.", "check_against_measurements": {"summary": "The valence offsets were compared with published measurements on 103 pairs, whatever face was measured, and the conduction offsets on 40, many of them derived from measured gaps. They were 0.91 and 0.93 eV off (root mean square). Half of the valence offsets were within 0.38 eV, but 19 missed by over 1 eV, and the worst by 3.9 eV. Sorted afterwards, those with a face that is said to be made neutral by a partly filled plane, or with a warning of a field, did no better than predicting no change, and those with a gap of over 6 eV were about 1.2 eV off. The work and the dipole are unchecked. About a fifth of the library was added after this comparison: most of its magnets, ordered alloys and semimetals, every crystal of over 24 atoms, and those with Pr, Nd or a noble gas.", "properties": {"valence offset": {"bar": "missed, with a mean error in a change of 0.92 eV, against a bar of 0.35 and 1.76 for predicting no change", "least_change_taken_as_resolved": "0.95 eV"}, "conduction offset": {"bar": "missed, with a mean error in a change of 0.70 eV, against a bar of 0.35 and 1.42 for predicting no change", "least_change_taken_as_resolved": "0.95 eV"}}}, "known_limit": "Our DFT code often warns that a k-mesh, which is shifted off Γ, lacks the crystal's symmetry. For 107 bulk crystals with that warning, the HSE06 gaps were within 0.1 eV of VASP's. Its effect on the slabs is untested.", "warnings": ["Zn₂SnO₄ is a small ordered cell, which stands for a crystal whose mixed atoms are usually disordered. Its gap and band edges may differ from a random one's by a few tenths of an eV.", "Nothing tests how far the two crystals would react in time, or whether this interface could be grown. Other faces, endings or oxygen contents can give very different values."], "caution": "Some of these results are doubtful; see the notes after them.", "substrate": {"formula": "HfO2", "space_group": "Fm-3m", "lattice_lengths_A": [5.038, 5.038, 5.038], "face": "(111)", "cells_in_the_ending": 1, "outer_planes_before_relaxing": "O, Hf at 0.7 Å, O at 1.5 Å, O at 2.9 Å", "on_the_relaxed_bare_face": "each element's outermost atom lies at a depth of 0.0 Å for O and 0.8 Å for Hf", "hse06_gap_eV": 5.43, "r2scan_rvv10_gap_without_spin_orbit_coupling_eV": 4.29, "spin_orbit_coupling_included": true, "bare_ionisation_energy_eV": 7.86, "bare_electron_affinity_eV": 2.42}, "film": {"formula": "Zn2SnO4", "space_group": "Imma", "lattice_lengths_A": [5.984, 6.236, 8.66], "face": "(101)", "cells_in_the_ending": 2, "outer_planes_before_relaxing": "Zn, Zn₂ at 0.7 Å, O₈ at 1.3 Å, Zn₂Sn₄ at 2.5 Å", "on_the_relaxed_bare_face": "each element's outermost atom lies at a depth of 0.0 Å for Zn, 0.3 Å for O and 1.5 Å for Sn", "note": "The lattice lengths are the unstrained crystal's, and the bare levels the strained film's.", "hse06_gap_eV": 2.82, "r2scan_rvv10_gap_without_spin_orbit_coupling_eV": 1.53, "spin_orbit_coupling_included": true, "bare_ionisation_energy_eV": 7.37, "bare_electron_affinity_eV": 4.55}, "fit": "2 cells of Zn₂SnO₄(101) on 6 of HfO₂(111), with [1-1-1] along [1-21], in 65.9 Å² and 266 atoms; the film is strained by +1.5% and −1.1% in the plane and −0.1% along its normal", "values": {"valence_offset_eV": 2.33, "conduction_offset_eV": -0.29, "work_of_separation_J_per_m2": 0.75, "shortest_distance_across_A": 1.85, "interface_dipole_eV": 1.83, "alignment": "straddling (type I), with the lower conduction edge in Zn₂SnO₄ and the higher valence edge in Zn₂SnO₄"}, "standard_errors": {}, "definitions": {"valence_offset_eV": "The film's valence edge less the substrate's.", "conduction_offset_eV": "The film's conduction edge less the substrate's.", "work_of_separation_J_per_m2": "The energy to part the interface into two relaxed slabs, with the film still strained.", "shortest_distance_across_A": "The shortest distance between an atom of the substrate and one of the film.", "interface_dipole_eV": "How far joining raises the film's levels against the substrate's, from where a common vacuum level puts them."}, "search": ["the learned potential PET-MAD, with D3's dispersion, relaxed 32 placings, and has a work of separation of 1.01 J/m² for this one, against its own bare slabs", "HfO₂ ends, before relaxing and in one cell of its face, in O, Hf at 0.7 Å, O at 1.5 Å, O at 2.9 Å", "Zn₂SnO₄(101) is made neutral by a partly filled outer plane, and ends, before relaxing and in 2 cells of its face, in Zn, Zn₂ at 0.7 Å, O₈ at 1.3 Å, Zn₂Sn₄ at 2.5 Å", "Zn₂SnO₄'s indices are on its ordered cell's axes, and its (101) is the (111) face of its parent spinel"], "other_endings": [], "bonding": "shortest distance across 1.85 Å (Zn–O, the film's atom first); contacts within 1.17 times their covalent radii and 0.7 Å of both atoms' shortest: Zn–O 3.0 per nm² at 1.85–2.12 Å", "structure": {"cell_A": [[0.0, 6.17, 0.0], [-10.687, 0.0, 0.0], [0.0, 0.0, 60.48]], "symbols": "O Hf O O Hf O O Hf O O Hf O O Hf O O Hf O O Hf O O Hf O O Hf O O Hf O O Hf O O Hf O O Hf O O Hf O O Hf O O Hf O O Hf O O Hf O O Hf O O Hf O O Hf O O Hf O O Hf O O Hf O O Hf O O Hf O O Hf O O Hf O O Hf O O Hf O O Hf O O Hf O O Hf O O Hf O O Hf O O Hf O O Hf O O Hf O O Hf O O Hf O O Hf O O Hf O Zn Zn Zn O O O O O O O O Zn Sn Sn Zn Sn Sn O O O O O O O O Zn Zn Zn Zn Zn Zn O O O O O O O O Zn Sn Sn Zn Sn Sn O O O O O O O O Zn Zn Zn Zn Zn Zn O O O O O O O O Zn Sn Sn Zn Sn Sn O O O O O O O O Zn Zn Zn Zn Zn Zn O O O O O O O O Zn Sn Sn Zn Sn Sn O O O O O O O O Zn Zn Zn Zn Zn Zn O O O O O O O O Zn Sn Sn Zn Sn Sn O O O O O O O O Zn Zn Zn", "substrate_atoms": 126, "positions_from_the_learned_potential_A": [[-7.12, 2.06, 7.89], [-7.13, 6.16, 8.69], [-5.34, 1.03, 9.42], [-7.12, 6.17, 10.82], [-5.35, 1.03, 11.56], [-7.12, 2.06, 12.29], [-5.34, 1.03, 13.76], [-7.12, 2.06, 14.49], [-7.12, 0.0, 15.21], [-7.12, 2.06, 16.67], [-7.12, 0.0, 17.4], [-5.34, 1.03, 18.12], [-7.12, 0.0, 19.58], [-5.34, 1.03, 20.3], [-7.12, 2.06, 21.03], [-5.34, 1.03, 22.5], [-7.12, 2.08, 23.18], [-7.11, 0.0, 23.95], [-7.11, 2.11, 25.29], [-7.11, 0.13, 26.04], [-5.35, 1.04, 26.82], [-8.9, 5.14, 7.89], [-8.91, 3.08, 8.69], [-7.12, 4.11, 9.42], [-8.91, 3.08, 10.82], [-7.13, 4.11, 11.56], [-8.91, 5.14, 12.29], [-7.12, 4.11, 13.76], [-8.91, 5.14, 14.49], [-8.91, 3.09, 15.21], [-8.91, 5.14, 16.67], [-8.91, 3.09, 17.4], [-7.12, 4.11, 18.12], [-8.91, 3.09, 19.58], [-7.12, 4.11, 20.3], [-8.91, 5.14, 21.03], [-7.14, 4.11, 22.52], [-8.93, 5.16, 23.24], [-8.96, 3.16, 24.02], [-8.93, 5.3, 25.45], [-8.94, 3.09, 26.11], [-7.13, 4.13, 26.83], [-3.56, 2.06, 7.89], [-3.57, 6.16, 8.69], [-1.78, 1.03, 9.42], [-3.56, 6.17, 10.82], [-1.79, 1.03, 11.56], [-3.56, 2.06, 12.29], [-1.78, 1.03, 13.76], [-3.56, 2.06, 14.49], [-3.56, 0.0, 15.21], [-3.56, 2.06, 16.67], [-3.56, 0.0, 17.4], [-1.78, 1.03, 18.12], [-3.56, 0.0, 19.58], [-1.78, 1.03, 20.3], [-3.56, 2.06, 21.03], [-1.78, 1.02, 22.5], [-3.54, 2.04, 23.2], [-3.56, 0.03, 23.99], [-3.57, 2.11, 25.38], [-3.6, 0.01, 26.12], [-1.83, 1.0, 26.82], [-5.34, 5.14, 7.89], [-5.35, 3.08, 8.69], [-3.56, 4.11, 9.42], [-5.34, 3.08, 10.82], [-3.57, 4.11, 11.56], [-5.34, 5.14, 12.29], [-3.56, 4.11, 13.76], [-5.34, 5.14, 14.49], [-5.34, 3.09, 15.21], [-5.34, 5.14, 16.67], [-5.34, 3.09, 17.4], [-3.56, 4.11, 18.12], [-5.34, 3.09, 19.58], [-3.56, 4.11, 20.3], [-5.34, 5.14, 21.03], [-3.53, 4.11, 22.52], [-5.34, 5.15, 23.21], [-5.32, 3.09, 23.92], [-5.33, 5.11, 25.37], [-5.3, 3.07, 26.02], [-3.59, 4.12, 27.01], [-10.69, 2.06, 7.89], [-0.0, 6.16, 8.69], [-8.9, 1.03, 9.42], [-10.69, 6.17, 10.82], [-8.91, 1.03, 11.56], [-0.0, 2.06, 12.29], [-8.91, 1.03, 13.76], [0.0, 2.06, 14.49], [-0.0, 0.0, 15.21], [0.0, 2.06, 16.67], [-0.0, 0.0, 17.4], [-8.91, 1.03, 18.12], [-0.0, 0.0, 19.58], [-8.91, 1.03, 20.3], [0.0, 2.06, 21.03], [-8.91, 1.05, 22.54], [-0.0, 2.06, 23.22], [-0.06, 6.12, 23.97], [-10.59, 1.93, 25.46], [-0.17, 6.06, 26.1], [-8.6, 1.23, 27.11], [-1.78, 5.14, 7.89], [-1.78, 3.08, 8.69], [-10.69, 4.11, 9.42], [-1.78, 3.08, 10.82], [-0.01, 4.11, 11.56], [-1.78, 5.14, 12.29], [-0.0, 4.11, 13.76], [-1.78, 5.14, 14.49], [-1.78, 3.09, 15.21], [-1.78, 5.14, 16.67], [-1.78, 3.09, 17.4], [-0.0, 4.11, 18.12], [-1.78, 3.09, 19.58], [0.0, 4.11, 20.3], [-1.78, 5.14, 21.03], [-0.01, 4.1, 22.49], [-1.78, 5.12, 23.2], [-1.72, 3.04, 24.03], [-1.84, 5.09, 25.4], [-1.75, 2.99, 26.17], [-0.02, 4.06, 26.82], [-3.68, 3.62, 52.59], [-1.77, 0.66, 51.72], [-7.22, 3.81, 51.74], [-10.65, 0.68, 51.51], [-2.73, 2.32, 51.64], [-5.28, 3.85, 51.67], [-8.05, 5.43, 51.56], [-2.8, 5.17, 51.69], [-8.08, 2.17, 51.57], [-0.1, 3.7, 51.49], [-5.35, 0.7, 51.44], [-4.53, 2.2, 50.29], [-4.52, 5.36, 50.39], [-1.77, 3.76, 50.38], [-9.8, 5.28, 50.61], [-9.82, 2.2, 50.48], [-7.18, 0.7, 50.49], [-3.59, 3.81, 49.34], [-8.89, 0.77, 49.27], [-0.9, 2.3, 49.23], [-6.22, 5.38, 49.23], [-3.67, 0.65, 49.24], [-0.93, 5.2, 49.24], [-9.09, 3.75, 49.28], [-6.25, 2.12, 49.24], [-1.8, 0.64, 48.61], [-7.25, 3.72, 48.64], [-5.4, 0.73, 47.96], [-10.65, 3.85, 47.99], [-3.5, 3.96, 47.26], [-8.84, 0.87, 47.26], [-1.63, 3.92, 46.65], [-4.48, 5.56, 46.65], [-6.97, 0.83, 46.65], [-9.82, 2.48, 46.65], [-4.48, 2.28, 46.66], [-9.82, 5.36, 46.66], [-1.8, 0.74, 46.65], [-7.14, 3.83, 46.65], [-6.21, 5.44, 45.5], [-6.21, 2.35, 45.5], [-3.54, 0.81, 45.5], [-0.87, 2.35, 45.5], [-0.87, 5.44, 45.5], [-8.89, 3.9, 45.5], [-5.29, 0.87, 44.35], [-10.63, 3.96, 44.35], [-2.61, 5.51, 44.34], [-7.95, 2.43, 44.34], [-5.46, 3.87, 44.35], [-2.61, 2.23, 44.35], [-0.12, 0.79, 44.35], [-7.95, 5.31, 44.35], [-3.58, 3.83, 43.74], [-8.93, 0.75, 43.74], [-7.08, 3.94, 43.04], [-1.74, 0.86, 43.04], [-5.23, 0.97, 42.34], [-10.57, 4.05, 42.34], [-3.35, 0.93, 41.73], [-6.21, 2.57, 41.73], [-8.7, 4.01, 41.73], [-0.86, 5.66, 41.73], [-6.21, 5.45, 41.74], [-0.86, 2.37, 41.74], [-3.52, 3.92, 41.73], [-8.87, 0.84, 41.73], [-7.94, 2.45, 40.58], [-7.94, 5.53, 40.58], [-5.27, 3.99, 40.58], [-2.6, 5.53, 40.58], [-2.6, 2.45, 40.58], [-10.61, 0.9, 40.58], [-7.01, 4.05, 39.43], [-1.67, 0.97, 39.43], [-4.33, 2.52, 39.42], [-9.68, 5.61, 39.42], [-7.19, 0.88, 39.43], [-4.33, 5.4, 39.43], [-1.84, 3.96, 39.43], [-9.68, 2.32, 39.43], [-5.31, 0.84, 38.83], [-10.65, 3.93, 38.83], [-8.81, 0.95, 38.12], [-3.46, 4.04, 38.12], [-6.95, 4.14, 37.42], [-1.61, 1.06, 37.42], [-5.08, 4.11, 36.81], [-7.93, 5.75, 36.81], [-10.42, 1.02, 36.81], [-2.59, 2.67, 36.81], [-7.93, 2.46, 36.83], [-2.59, 5.55, 36.83], [-5.25, 0.93, 36.82], [-10.6, 4.02, 36.82], [-9.67, 5.63, 35.66], [-9.67, 2.54, 35.66], [-7.0, 1.0, 35.67], [-4.32, 2.54, 35.66], [-4.32, 5.62, 35.66], [-1.65, 4.08, 35.67], [-8.74, 1.06, 34.51], [-3.4, 4.15, 34.51], [-6.06, 5.7, 34.51], [-0.72, 2.62, 34.51], [-8.91, 4.06, 34.51], [-6.06, 2.41, 34.52], [-3.57, 0.97, 34.51], [-0.72, 5.5, 34.52], [-7.04, 4.02, 33.94], [-1.69, 0.92, 33.79], [-10.62, 4.12, 33.15], [-5.12, 1.07, 33.2], [-8.75, 1.15, 32.52], [-3.31, 4.26, 32.47], [-6.85, 1.15, 32.01], [-9.68, 2.75, 31.93], [-1.47, 4.24, 31.84], [-4.26, 5.88, 31.92], [-9.71, 5.68, 31.95], [-4.28, 2.58, 31.94], [-6.97, 4.15, 31.94], [-1.63, 1.05, 31.8], [-0.7, 2.65, 30.48], [-0.73, 5.74, 30.6], [-8.77, 4.21, 30.86], [-6.01, 5.78, 30.9], [-6.04, 2.62, 30.85], [-3.36, 1.12, 30.62], [-10.41, 4.24, 29.66], [-5.2, 1.15, 29.74], [-7.77, 2.8, 29.64], [-2.5, 5.78, 29.52], [-10.6, 1.06, 29.49], [-7.79, 5.67, 29.7], [-5.29, 4.16, 29.66], [-2.46, 2.56, 29.5], [-8.74, 1.12, 29.16], [-3.42, 4.14, 29.15], [-6.88, 4.36, 28.65]], "relaxed_positions_A": [[-7.12, 2.06, 7.89], [-7.13, 6.16, 8.69], [-5.34, 1.03, 9.42], [-7.12, 6.17, 10.82], [-5.35, 1.03, 11.56], [-7.12, 2.06, 12.29], [-5.34, 1.03, 13.76], [-7.12, 2.06, 14.49], [-7.12, 0.0, 15.21], [-7.12, 2.06, 16.67], [-7.12, 0.0, 17.4], [-5.34, 1.03, 18.12], [-7.12, 0.0, 19.58], [-5.34, 1.03, 20.3], [-7.12, 2.06, 21.03], [-5.34, 1.03, 22.5], [-7.12, 2.08, 23.19], [-7.11, -0.0, 23.94], [-7.13, 2.1, 25.29], [-7.12, 0.12, 26.05], [-5.35, 1.04, 26.79], [-8.9, 5.14, 7.89], [-8.91, 3.08, 8.69], [-7.12, 4.11, 9.42], [-8.91, 3.08, 10.82], [-7.13, 4.11, 11.56], [-8.91, 5.14, 12.29], [-7.12, 4.11, 13.76], [-8.91, 5.14, 14.49], [-8.91, 3.09, 15.21], [-8.91, 5.14, 16.67], [-8.91, 3.09, 17.4], [-7.12, 4.11, 18.12], [-8.91, 3.09, 19.58], [-7.12, 4.11, 20.3], [-8.91, 5.14, 21.03], [-7.14, 4.11, 22.5], [-8.93, 5.16, 23.26], [-8.95, 3.16, 24.01], [-8.93, 5.29, 25.43], [-8.95, 3.07, 26.12], [-7.13, 4.13, 26.78], [-3.56, 2.06, 7.89], [-3.57, 6.16, 8.69], [-1.78, 1.03, 9.42], [-3.56, 6.17, 10.82], [-1.79, 1.03, 11.56], [-3.56, 2.06, 12.29], [-1.78, 1.03, 13.76], [-3.56, 2.06, 14.49], [-3.56, 0.0, 15.21], [-3.56, 2.06, 16.67], [-3.56, 0.0, 17.4], [-1.78, 1.03, 18.12], [-3.56, 0.0, 19.58], [-1.78, 1.03, 20.3], [-3.56, 2.06, 21.03], [-1.78, 1.03, 22.49], [-3.53, 2.05, 23.23], [-3.56, 0.02, 23.98], [-3.57, 2.09, 25.37], [-3.59, 0.0, 26.14], [-1.83, 1.01, 26.8], [-5.34, 5.14, 7.89], [-5.35, 3.08, 8.69], [-3.56, 4.11, 9.42], [-5.34, 3.08, 10.82], [-3.57, 4.11, 11.56], [-5.34, 5.14, 12.29], [-3.56, 4.11, 13.76], [-5.34, 5.14, 14.49], [-5.34, 3.09, 15.21], [-5.34, 5.14, 16.67], [-5.34, 3.09, 17.4], [-3.56, 4.11, 18.12], [-5.34, 3.09, 19.58], [-3.56, 4.11, 20.3], [-5.34, 5.14, 21.03], [-3.53, 4.1, 22.51], [-5.34, 5.15, 23.23], [-5.32, 3.08, 23.92], [-5.32, 5.12, 25.36], [-5.29, 3.06, 26.03], [-3.59, 4.11, 26.96], [-10.69, 2.06, 7.89], [-0.0, 6.16, 8.69], [-8.9, 1.03, 9.42], [-10.69, 6.17, 10.82], [-8.91, 1.03, 11.56], [-0.0, 2.06, 12.29], [-8.91, 1.03, 13.76], [0.0, 2.06, 14.49], [0.0, 0.0, 15.21], [0.0, 2.06, 16.67], [0.0, 0.0, 17.4], [-8.91, 1.03, 18.12], [0.0, 0.0, 19.58], [-8.91, 1.03, 20.3], [0.0, 2.06, 21.03], [-8.91, 1.05, 22.54], [-0.01, 2.05, 23.26], [-0.06, 6.12, 23.96], [-10.58, 1.92, 25.43], [-0.14, 6.08, 26.13], [-8.63, 1.2, 27.08], [-1.78, 5.14, 7.89], [-1.78, 3.08, 8.69], [-10.69, 4.11, 9.42], [-1.78, 3.08, 10.82], [-0.01, 4.11, 11.56], [-1.78, 5.14, 12.29], [0.0, 4.11, 13.76], [-1.78, 5.14, 14.49], [-1.78, 3.09, 15.21], [-1.78, 5.14, 16.67], [-1.78, 3.09, 17.4], [0.0, 4.11, 18.12], [-1.78, 3.09, 19.58], [0.0, 4.11, 20.3], [-1.78, 5.14, 21.03], [-0.02, 4.1, 22.48], [-1.78, 5.11, 23.23], [-1.72, 3.05, 24.05], [-1.83, 5.1, 25.41], [-1.79, 3.02, 26.25], [-0.02, 4.05, 26.8], [-3.68, 3.62, 52.52], [-1.77, 0.66, 51.66], [-7.21, 3.82, 51.67], [-10.64, 0.68, 51.44], [-2.73, 2.32, 51.58], [-5.28, 3.86, 51.6], [-8.05, 5.43, 51.49], [-2.8, 5.17, 51.62], [-8.07, 2.18, 51.5], [-0.1, 3.71, 51.42], [-5.35, 0.7, 51.37], [-4.53, 2.2, 50.22], [-4.52, 5.36, 50.32], [-1.76, 3.76, 50.31], [-9.8, 5.29, 50.54], [-9.82, 2.21, 50.42], [-7.17, 0.7, 50.42], [-3.58, 3.82, 49.27], [-8.88, 0.77, 49.21], [-0.89, 2.3, 49.16], [-6.22, 5.38, 49.16], [-3.66, 0.65, 49.17], [-0.92, 5.21, 49.17], [-9.08, 3.75, 49.22], [-6.24, 2.13, 49.17], [-1.79, 0.65, 48.55], [-7.24, 3.72, 48.58], [-5.39, 0.73, 47.89], [-10.65, 3.86, 47.92], [-3.49, 3.96, 47.19], [-8.84, 0.88, 47.19], [-1.62, 3.92, 46.58], [-4.47, 5.57, 46.58], [-6.96, 0.84, 46.58], [-9.82, 2.48, 46.58], [-4.47, 2.28, 46.59], [-9.82, 5.36, 46.59], [-1.79, 0.75, 46.58], [-7.14, 3.83, 46.58], [-6.21, 5.44, 45.43], [-6.21, 2.36, 45.43], [-3.54, 0.81, 45.43], [-0.86, 2.36, 45.43], [-0.86, 5.44, 45.43], [-8.88, 3.9, 45.43], [-5.28, 0.88, 44.28], [-10.62, 3.96, 44.28], [-2.6, 5.52, 44.27], [-7.94, 2.43, 44.27], [-5.45, 3.87, 44.28], [-2.6, 2.23, 44.28], [-0.11, 0.79, 44.28], [-7.94, 5.31, 44.28], [-3.58, 3.84, 43.68], [-8.92, 0.75, 43.68], [-7.07, 3.95, 42.97], [-1.73, 0.86, 42.97], [-5.22, 0.97, 42.27], [-10.56, 4.05, 42.27], [-3.35, 0.93, 41.66], [-6.2, 2.58, 41.66], [-8.69, 4.02, 41.66], [-0.86, 5.66, 41.66], [-6.2, 5.46, 41.68], [-0.86, 2.37, 41.68], [-3.52, 3.93, 41.67], [-8.86, 0.84, 41.67], [-7.93, 2.45, 40.51], [-7.93, 5.54, 40.51], [-5.26, 3.99, 40.52], [-2.59, 5.54, 40.51], [-2.59, 2.45, 40.51], [-10.61, 0.91, 40.52], [-7.01, 4.06, 39.36], [-1.66, 0.97, 39.36], [-4.33, 2.53, 39.36], [-9.67, 5.61, 39.36], [-7.18, 0.88, 39.36], [-4.33, 5.41, 39.37], [-1.84, 3.97, 39.36], [-9.67, 2.32, 39.37], [-5.3, 0.85, 38.76], [-10.65, 3.93, 38.76], [-8.8, 0.95, 38.06], [-3.46, 4.04, 38.06], [-6.95, 4.15, 37.35], [-1.6, 1.06, 37.35], [-5.07, 4.11, 36.75], [-7.93, 5.76, 36.75], [-10.42, 1.03, 36.75], [-2.58, 2.67, 36.75], [-7.93, 2.47, 36.76], [-2.58, 5.55, 36.76], [-5.25, 0.94, 36.75], [-10.59, 4.02, 36.75], [-9.66, 5.63, 35.6], [-9.66, 2.54, 35.6], [-6.99, 1.0, 35.6], [-4.32, 2.54, 35.6], [-4.32, 5.63, 35.6], [-1.65, 4.09, 35.6], [-8.73, 1.07, 34.45], [-3.39, 4.15, 34.45], [-6.05, 5.7, 34.44], [-0.71, 2.62, 34.44], [-8.91, 4.06, 34.45], [-6.05, 2.42, 34.45], [-3.57, 0.98, 34.45], [-0.71, 5.5, 34.45], [-7.03, 4.03, 33.9], [-1.68, 0.94, 33.75], [-10.62, 4.12, 33.11], [-5.11, 1.07, 33.15], [-8.74, 1.16, 32.49], [-3.29, 4.27, 32.45], [-6.84, 1.15, 31.94], [-9.68, 2.75, 31.85], [-1.47, 4.24, 31.74], [-4.24, 5.89, 31.84], [-9.7, 5.7, 31.87], [-4.25, 2.59, 31.85], [-6.97, 4.15, 31.87], [-1.62, 1.07, 31.72], [-0.69, 2.66, 30.44], [-0.71, 5.75, 30.55], [-8.76, 4.22, 30.81], [-6.01, 5.78, 30.87], [-6.03, 2.62, 30.81], [-3.35, 1.14, 30.55], [-10.39, 4.25, 29.59], [-5.19, 1.16, 29.68], [-7.75, 2.8, 29.57], [-2.48, 5.8, 29.43], [-10.6, 1.05, 29.4], [-7.78, 5.67, 29.64], [-5.29, 4.15, 29.6], [-2.45, 2.54, 29.35], [-8.73, 1.13, 29.19], [-3.4, 4.15, 29.27], [-6.88, 4.35, 28.61]], "largest_force_eV_per_A": 0.055}, "notes_on_the_results": {"warnings": ["Zn₂SnO₄'s bare levels, and so the dipole, are those of its partly filled plane, and may be far from a real surface's. So may the line-up, where the crystals hardly bond.", "Alone, the slab of Zn₂SnO₄ has rearranged, moving an atom of Zn by 1.9 Å. Its bare levels are that slab's, and the work is measured against it.", "The joined cell is the search's own, and wasn't started again from the lower bare film, so it may not be the lowest. A lower one would have a higher work, and could have another line-up and dipole.", "The comparison with measurements had each search's own bare slabs and joined cell, so it doesn't test a work that is found this way."]}, "run_times": ["structure search with the learned potential PET-MAD and D3 (266 atoms): 565 s on 16 vCPUs (Intel Xeon).", "r²SCAN+rVV10 potentials and edges of a bulk crystal in our DFT code, 2 runs (3 to 14 atoms): 7 to 10 s each on 16 vCPUs (AMD EPYC, Intel Xeon).", "HSE06 band edges of a bulk crystal in our DFT code, 2 runs (3 to 14 atoms): 8 to 15 s each on 16 vCPUs (AMD EPYC, Intel Xeon).", "r²SCAN+rVV10 relaxation of a slab in our DFT code, 3 runs (126 to 266 atoms): 120 to 3,001 s each on 16 vCPUs (AMD EPYC).", "r²SCAN+rVV10 single point of a slab in our DFT code, 3 runs (126 to 266 atoms): 89 to 1,055 s each on 16 vCPUs (AMD EPYC, Intel Xeon).", "r²SCAN+rVV10 relaxation of the film that starts from the table's slab in our DFT code (140 atoms): 235 s on 16 vCPUs (Intel Xeon).", "r²SCAN+rVV10 single point of the film that starts from the table's slab in our DFT code (140 atoms): 162 s on 16 vCPUs (Intel Xeon).", "HSE06 band edges of HfO₂, at listed points and over the zone, in our DFT code (3 atoms): 7 s on 16 vCPUs (Intel Xeon).", "HSE06 band edges of Zn₂SnO₄, at listed points and over the zone, in our DFT code (14 atoms): 13 s on 16 vCPUs (Intel Xeon)."]}